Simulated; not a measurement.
{"material": "P-3m1 Sb₂Te(0001) on P-3m1 Hf₂N₂S(0001)", "family": "metals on semiconductors and insulators", "design": {"substrate": "Hf2N2S", "film": "Sb2Te", "fit": 1}, "method": "One abrupt interface between two stoichiometric slabs in vacuum, at 0 K, with the film strained to the substrate. Each crystal was relaxed beforehand in r²SCAN+rVV10 in VASP. The learned potential PET-MAD ranked its faces and endings, and with D3 chose the arrangement, and but for a ferromagnet set the film's thinning and inner displacements and each slab's far face, which DFT holds as they are. r²SCAN+rVV10 in our DFT code (PAW, 480 eV, dipole correction) relaxed up to 6 Å on each side of the interface, and the same atoms of each slab alone, for up to three pairs of endings. The values are those of the pair with the highest work of separation less what its two cuts cost in the potential. Band edges are those of the unstrained bulk crystals in HSE06, plus any spin–orbit shift from r²SCAN in VASP, lined up by the atoms' potentials in each slab's middle, and followed to the interface along any field there.", "check_against_measurements": {"summary": "The barriers were compared with published measurements on 249 pairs, whatever face was measured and with a pair's two barriers related by its measured gap, and were 0.45 eV off for electrons and 0.53 for holes (root mean square), with the largest misses on wide gaps. Their differences between two substrates under one metal beat predicting none, though for electrons only narrowly without the gaps of over 5 eV, but those between two metals on one substrate didn't: they were 0.44 eV off against 0.38, though 70% of those measured at 0.2 eV or more had the right sign. The works were compared with those of 62 pairs, mostly from liquid drops on ceramics or glass and then raised by 28% (the median by which the solid metals' calculated surface energies exceed their liquids' measured surface tensions), and were 0.76 J/m² too high on average, most of all on nitrides, SiC and diamond, and their differences were worse than predicting none (1.04 against 0.54 J/m²). The dipole is unchecked. Where two metals' barriers were calculated to differ by 0.65 eV or more, the measured difference was typically a third of that, so a ranking of metals is the calculation's, and may not hold in real contacts. The 25 electron barriers that were calculated at 0.6 eV or less, with 1.5 eV or more for holes, were 0.5 eV too low on average. About a fifth of the library was added after this comparison: most of its magnets, ordered alloys and semimetals, every crystal of over 24 atoms, and those with Pr, Nd or a noble gas. Eleven electron barriers with those metals, seven of them Cr's, were then 0.77 eV off, or 0.43 without Cr on BN, which was 2.2 eV too low. Three more were stopped unfinished.", "properties": {"electron barrier": {"bar": "missed, with an error in a change of substrate of 0.63 eV, against a bar of 0.40 and 1.31 for predicting no change", "least_change_taken_as_resolved": "0.65 eV"}, "hole barrier": {"bar": "missed, with an error in a change of substrate of 0.80 eV, against a bar of 0.40 and 1.71 for predicting no change", "least_change_taken_as_resolved": "0.8 eV"}}, "failed": {"a barrier's change between two metals on one substrate": "an error of 0.44 eV, against a bar of 0.40 and 0.38 for predicting no change", "work of separation": "an error in a change of 1.04 J/m², against a bar of 0.45 and 0.54 for predicting no change"}}, "known_limit": "Against measurements of liquid metals on crystals with a gap, this method's works of separation did worse than predicting no change. They are those of ideal, clean faces, and can be many times the measured ones, above all on diamond, SiC and nitrides. Where a line on other endings gives only their values, their warnings weren't printed. Such an ending may have a field, charge in its bands, next to no gap or rearranged atoms, as about half of those in a test of junctions did.", "warnings": ["Nothing tests whether the two crystals would react, or whether this interface could be grown. Other faces, endings or oxygen contents can give very different values."], "caution": "Some of these results are doubtful; see the notes after them.", "substrate": {"formula": "Hf2N2S", "space_group": "P-3m1", "lattice_lengths_A": [3.571, 3.571, 6.394], "face": "(0001)", "cells_in_the_ending": 1, "outer_planes_before_relaxing": "N, Hf at 0.4 Å, S at 2.3 Å", "hse06_gap_eV": 1.75, "spin_orbit_coupling_included": true, "bare_ionisation_energy_eV": 6.06, "bare_electron_affinity_eV": 4.31}, "film": {"formula": "Sb2Te", "space_group": "P-3m1", "lattice_lengths_A": [4.316, 4.316, 17.768], "face": "(0001)", "cells_in_the_ending": 1, "outer_planes_before_relaxing": "Sb, Sb at 1.5 Å", "bare_work_function_eV": 3.99}, "fit": "3 cells of Sb₂Te(0001) on 4 of Hf₂N₂S(0001), with [01-10] along [11-20], in 44.2 Å² and 107 atoms; the film is strained by −4.5% and −4.5% in the plane and +6.9% along its normal", "values": {"electron_barrier_eV": 0.13, "hole_barrier_eV": 1.62, "work_of_separation_J_per_m2": 0.38, "shortest_distance_across_A": 3.08, "interface_dipole_eV": -0.44}, "standard_errors": {"electron_barrier_eV": 0.2, "hole_barrier_eV": 0.2}, "definitions": {"electron_barrier_eV": "The substrate's conduction edge less the Fermi level.", "hole_barrier_eV": "The Fermi level less the substrate's valence edge.", "work_of_separation_J_per_m2": "The energy to part the interface into two relaxed slabs, with the film still strained.", "shortest_distance_across_A": "The shortest distance between an atom of the substrate and one of the film.", "interface_dipole_eV": "How far joining raises the film's levels against the substrate's, from where a common vacuum level puts them.", "standard_errors": "Rough allowances for tied endings, a field in a slab or charge in r²SCAN's bands. They aren't statistical, and leave out the method's own error."}, "search": ["the learned potential PET-MAD, with D3's dispersion, relaxed 32 placings of 2 pairs of endings, and has a work of separation of 0.41 J/m² for this one", "Hf₂N₂S ends, before relaxing and in one cell of its face, in N, Hf at 0.4 Å, S at 2.3 Å", "Sb₂Te ends, before relaxing and in one cell of its face, in Sb, Sb at 1.5 Å"], "other_endings": ["in the same DFT with Sb₂Te ending in Te, Sb at 1.7 Å, which ranks 0.03 J/m² behind: electron barrier 0.07 eV, hole barrier 1.68 eV, dipole −0.40 eV and work of separation 0.34 J/m²"], "bonding": "shortest distance across 3.08 Å (Sb–N, the film's atom first); contacts within 1.17 times their covalent radii and 0.7 Å of both atoms' shortest: Sb–Hf 6.8 per nm² at 3.37–3.38 Å", "structure": {"cell_A": [[7.142, 0.0, 0.0], [-3.571, 6.185, 0.0], [0.0, 0.0, 56.0]], "symbols": "N Hf S Hf N N Hf S Hf N N Hf S Hf N N Hf S Hf N N Hf S Hf N N Hf S Hf N N Hf S Hf N N Hf S Hf N N Hf S Hf N N Hf S Hf N N Hf S Hf N N Hf S Hf N N Hf S Hf N N Hf S Hf N N Hf S Hf N N Hf S Hf N Te Sb Te Sb Te Sb Sb Sb Sb Te Sb Te Sb Te Sb Sb Sb Sb Te Sb Te Sb Te Sb Sb Sb Sb", "substrate_atoms": 80, "positions_from_the_learned_potential_A": [[-0.0, 2.06, 6.57], [1.78, 1.03, 7.11], [0.0, 0.0, 9.0], [-0.0, 2.06, 10.89], [1.79, 1.03, 11.34], [-0.0, 2.06, 13.06], [1.79, 1.03, 13.5], [0.0, 0.0, 15.39], [-0.0, 2.06, 17.28], [1.79, 1.03, 17.73], [-0.0, 2.06, 19.45], [1.79, 1.03, 19.89], [0.0, 0.0, 21.79], [-0.0, 2.06, 23.68], [1.79, 1.03, 24.12], [-0.0, 2.06, 25.84], [1.79, 1.03, 26.28], [-3.56, 6.18, 28.17], [0.02, 2.08, 30.06], [1.78, 1.03, 30.56], [-1.79, 5.16, 6.57], [-0.0, 4.12, 7.11], [-1.78, 3.1, 9.0], [-1.79, 5.15, 10.89], [-0.0, 4.12, 11.34], [-1.79, 5.15, 13.06], [-0.0, 4.12, 13.5], [5.36, 3.09, 15.39], [-1.79, 5.15, 17.28], [-0.0, 4.12, 17.73], [-1.79, 5.15, 19.45], [-0.0, 4.12, 19.89], [5.36, 3.09, 21.79], [-1.79, 5.15, 23.68], [-0.0, 4.12, 24.12], [-1.78, 5.15, 25.84], [0.0, 4.12, 26.28], [5.35, 3.09, 28.19], [-1.82, 5.16, 30.06], [-0.01, 4.18, 30.57], [3.57, 2.06, 6.57], [5.36, 1.03, 7.11], [3.57, 0.0, 9.0], [3.57, 2.06, 10.89], [5.36, 1.03, 11.34], [3.57, 2.06, 13.06], [5.36, 1.03, 13.5], [3.57, 0.0, 15.39], [3.57, 2.06, 17.28], [5.36, 1.03, 17.73], [3.57, 2.06, 19.45], [5.36, 1.03, 19.89], [3.57, 0.0, 21.79], [3.57, 2.06, 23.68], [5.36, 1.03, 24.12], [3.57, 2.06, 25.84], [5.35, 1.03, 26.28], [3.57, 0.01, 28.17], [3.58, 2.03, 30.06], [5.41, 1.01, 30.57], [1.78, 5.16, 6.57], [3.57, 4.12, 7.11], [1.79, 3.1, 9.0], [1.78, 5.15, 10.89], [3.57, 4.12, 11.34], [1.79, 5.15, 13.06], [3.57, 4.12, 13.5], [1.79, 3.09, 15.39], [1.79, 5.15, 17.28], [3.57, 4.12, 17.73], [1.79, 5.15, 19.45], [3.57, 4.12, 19.89], [1.79, 3.09, 21.79], [1.79, 5.15, 23.68], [3.57, 4.12, 24.12], [1.79, 5.15, 25.84], [3.57, 4.13, 26.28], [1.77, 3.08, 28.17], [1.78, 5.15, 29.98], [3.52, 4.08, 30.57], [2.96, 3.1, 49.43], [1.77, 5.17, 47.66], [4.15, 5.16, 45.61], [2.96, 3.1, 43.58], [1.77, 5.16, 41.81], [4.15, 5.16, 38.99], [2.95, 3.11, 37.38], [1.77, 5.16, 34.57], [-2.81, 5.23, 33.24], [-0.61, 5.16, 49.43], [1.77, 1.04, 47.66], [4.15, 1.04, 45.61], [-0.61, 5.16, 43.58], [1.77, 1.04, 41.81], [4.15, 1.04, 38.99], [-0.61, 5.16, 37.38], [1.77, 1.03, 35.05], [4.0, 1.16, 33.25], [6.53, 1.04, 49.43], [5.34, 3.1, 47.66], [0.58, 3.1, 45.61], [6.53, 1.04, 43.58], [5.34, 3.1, 41.81], [0.57, 3.1, 38.99], [6.52, 1.03, 37.38], [5.35, 3.1, 34.89], [0.55, 2.9, 33.24]], "relaxed_positions_A": [[-0.0, 2.06, 6.57], [1.78, 1.03, 7.11], [0.0, 0.0, 9.0], [-0.0, 2.06, 10.89], [1.79, 1.03, 11.34], [0.0, 2.06, 13.06], [1.79, 1.03, 13.5], [0.0, 0.0, 15.39], [0.0, 2.06, 17.28], [1.79, 1.03, 17.73], [0.0, 2.06, 19.45], [1.79, 1.03, 19.89], [0.0, 0.0, 21.79], [0.0, 2.06, 23.68], [1.79, 1.03, 24.12], [-0.0, 2.06, 25.84], [1.78, 1.03, 26.28], [-3.56, 6.19, 28.18], [0.01, 2.08, 30.09], [1.78, 1.03, 30.56], [-1.79, 5.16, 6.57], [-0.0, 4.12, 7.11], [-1.78, 3.1, 9.0], [-1.79, 5.15, 10.89], [0.0, 4.12, 11.34], [-1.79, 5.15, 13.06], [0.0, 4.12, 13.5], [5.36, 3.09, 15.39], [-1.79, 5.15, 17.28], [0.0, 4.12, 17.73], [-1.79, 5.15, 19.45], [0.0, 4.12, 19.89], [5.36, 3.09, 21.79], [-1.79, 5.15, 23.68], [0.0, 4.12, 24.12], [-1.78, 5.15, 25.84], [-0.0, 4.12, 26.28], [5.35, 3.09, 28.2], [-1.81, 5.16, 30.09], [-0.01, 4.18, 30.57], [3.57, 2.06, 6.57], [5.36, 1.03, 7.11], [3.57, 0.0, 9.0], [3.57, 2.06, 10.89], [5.36, 1.03, 11.34], [3.57, 2.06, 13.06], [5.36, 1.03, 13.5], [3.57, 0.0, 15.39], [3.57, 2.06, 17.28], [5.36, 1.03, 17.73], [3.57, 2.06, 19.45], [5.36, 1.03, 19.89], [3.57, 0.0, 21.79], [3.57, 2.06, 23.68], [5.36, 1.03, 24.12], [3.57, 2.06, 25.84], [5.35, 1.03, 26.28], [3.56, 0.01, 28.18], [3.57, 2.04, 30.09], [5.41, 1.0, 30.57], [1.78, 5.16, 6.57], [3.57, 4.12, 7.11], [1.79, 3.1, 9.0], [1.78, 5.15, 10.89], [3.57, 4.12, 11.34], [1.79, 5.15, 13.06], [3.57, 4.12, 13.5], [1.79, 3.09, 15.39], [1.79, 5.15, 17.28], [3.57, 4.12, 17.73], [1.79, 5.15, 19.45], [3.57, 4.12, 19.89], [1.79, 3.09, 21.79], [1.79, 5.15, 23.68], [3.57, 4.12, 24.12], [1.78, 5.15, 25.84], [3.57, 4.12, 26.28], [1.78, 3.08, 28.18], [1.78, 5.15, 29.99], [3.52, 4.09, 30.57], [2.97, 3.09, 49.5], [1.78, 5.16, 47.73], [4.16, 5.16, 45.68], [2.97, 3.09, 43.66], [1.78, 5.16, 41.88], [4.15, 5.16, 39.06], [2.96, 3.1, 37.46], [1.78, 5.16, 34.62], [-2.8, 5.23, 33.32], [-0.6, 5.16, 49.5], [1.78, 1.04, 47.73], [4.16, 1.03, 45.68], [-0.6, 5.15, 43.66], [1.78, 1.03, 41.88], [4.15, 1.03, 39.06], [-0.6, 5.15, 37.47], [1.78, 1.03, 35.12], [4.0, 1.16, 33.31], [6.54, 1.03, 49.5], [5.35, 3.1, 47.73], [0.58, 3.09, 45.68], [6.54, 1.03, 43.66], [5.35, 3.09, 41.88], [0.58, 3.09, 39.06], [6.53, 1.03, 37.47], [5.35, 3.09, 34.94], [0.56, 2.9, 33.32]], "largest_force_eV_per_A": 0.018}, "notes_on_the_results": {"warnings": ["The Fermi level has reached r²SCAN's own conduction band, whose carriers hold it back, so the barriers are less sure. The edges are read just behind the relaxed atoms."]}, "run_times": ["structure search with the learned potential PET-MAD and D3 (107 atoms): 169 s on 16 vCPUs (AMD EPYC).", "r²SCAN+rVV10 potentials and edges of a bulk crystal in our DFT code (5 atoms): 5 s on 16 vCPUs (AMD EPYC).", "HSE06 band edges of a bulk crystal in our DFT code (5 atoms): 7 s on 16 vCPUs (AMD EPYC).", "r²SCAN+rVV10 relaxation of a slab in our DFT code, 5 runs (27 to 107 atoms): 83 to 936 s each on 16 vCPUs (AMD EPYC, Intel Xeon).", "r²SCAN+rVV10 single point of a slab in our DFT code, 5 runs (27 to 107 atoms): 28 to 809 s each on 16 vCPUs (AMD EPYC, Intel Xeon)."]}